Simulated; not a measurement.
{"reaction": "RuOF4 + AlCl3 → RuOClF3 + AlCl2F", "what": "Exchange of ligands in the gas: F on Ru changes places with Cl on the Al of AlCl3.", "about": "One reaction of two uncharged molecules in the gas. The first is a precursor for atomic layer or chemical vapour deposition, a fragment of one or the product of its earlier exchanges, and the other a co-reactant, etchant, by-product or radical that it may meet. Such reactions run where doses overlap, and are only analogues of those on a surface. The reaction was listed by rule, so the same pair may react faster in another way, and its molecules may never have been made. Each is taken as a monomer, though some, such as BH3 and many of Al's, dimerise. Formulas show which atoms are joined, and no multiple bonds.", "method": {"program": "PySCF 2.15.1, in Gaussian basis sets with density fitting. Elements beyond Kr have scalar-relativistic core potentials, and lighter ones no relativity.", "search": "The learned potential OrbMol-v2 searched each molecule's shapes, conformers and spins. It sought the path from random guesses with the bonds half made, and by drawing the free molecules together, and followed each saddle down on both sides. Isomers of one complex are taken to interconvert freely.", "structures": "The lowest few forms of each molecule and the lowest path's saddles were relaxed in ωB97X-D3(BJ), in def2-TZVP with def2-SVP on C and H. So were that path's intermediates, and the reactants' complex and the deepest one where the potential binds them by over 34 kJ/mol, in one whole spin. That functional also gave the harmonic vibrations (by finite differences), the dipoles, the Mayer bond orders and the Hirshfeld charges, whose free atoms are spherical, spin-restricted Hartree–Fock ones. A structure that is marked as repeated is ωB97X-V's instead, as are its vibrations.", "energies": "Single points on those structures in def2-TZVPD, with no counterpoise correction. ωB97M-V is the main method, and each molecule has the spin that is lowest in it. Open shells are unrestricted, and so is a singlet saddle, pair's complex or molecule with a partly filled d shell, where ωB97X-D3(BJ) finds that lower. Those states were tested for stability only in that functional, from which the others start. The d⁰ molecules of Cr, Ru and Os were tested too, unless a doubt says otherwise, but are taken as open shells only where all four functionals prefer that by 8 kJ/mol or more, since exact exchange favours it. Other singlet molecules are restricted and untested. r²SCAN has no exact exchange, and usually puts barriers too low. Spin–orbit coupling is left out, but for the levels of free O, OH and halogen atoms, which are from separate first-order PBE0 runs in our DFT code.", "CCSD(T)": "On restricted Hartree–Fock orbitals with a frozen core, in def2-TZVPP, plus MP2's change on going to def2-QZVPP. It isn't extrapolated to a complete basis. Transition metals' outer s and p shells, and the d shells of Ga to Br and In to I, are correlated in these valence bases with no counterpoise correction, which overbinds their saddles and complexes (by up to 26 kJ/mol, or 39%, in a few tests in MP2).", "thermal_terms": "Ideal gases at 1 bar, of rigid rotors with unscaled harmonic vibrations, each in one conformer. The entropy of modes under about 100 cm⁻¹ is damped by Grimme's formula. All the methods share these terms."}, "known_errors": ["Against measurements on small molecules, ωB97M-V missed three of our five marks. Its reaction enthalpies are off by 7 kJ/mol on average (8%) in 27 cases with no transition metal, which passed, and by 20 (24%) in 14 with one, which missed. Its 16 rates of abstraction are off threefold on average, which passed. Its 12 other rates are off twentyfold, and their changes between like cases by 106%, which missed. The worst are its only two of transition metals: Ti(NMe2)4 with NH3 is ten million times too slow, for no known reason, and Fe(CO)4 with H2, which changes spin, 20,000 times too fast. Its 20 activation energies are off by 7 kJ/mol (42%), which missed. In that order CCSD(T), which lacks that Ti case, is off by 6%, 16%, elevenfold, eightfold and 21%. Four more cases have no calculated rate. Nearly all the rates are of silanes and germanes, and none is of Mo, W, Ru, Rh or Ir, nor of an exchange between centres, a silylation, an addition to an oxo or a transfer of O.", "In 47 random cases with a rate, most of them small, a separate search from other random starts gave one over ten times higher in 1 (2%), by 300,000 times, and over ten times lower in 2.", "DFT refines only the potential's lowest saddle for a stage, unless that fails. "], "molecules": {"RuOF4": {"spin": "singlet", "other_spins_over_it_kJ_mol": {"triplet": {"ωB97M-V": 39.7, "PW6B95-D3(BJ)": 29.9, "PBE0-D3(BJ)": 22.1, "r²SCAN-D4": 12.0}}, "reacting_bonds": ["Ru–F 1.83 Å, order 0.83"], "charges_e": ["Ru +1.00"], "dipole_D": 2.36, "symmetry_number": 4}, "AlCl3": {"spin": "singlet", "reacting_bonds": ["Al–Cl 2.07 Å, order 1.27"], "charges_e": ["Al +0.54"], "dipole_D": 0.0, "symmetry_number": 6}, "RuOClF3": {"spin": "singlet", "reacting_bonds": ["Ru–Cl 2.20 Å, order 1.06"], "charges_e": ["Ru +0.91"], "dipole_D": 2.18, "symmetry_number": 1}, "AlCl2F": {"spin": "singlet", "reacting_bonds": ["Al–F 1.64 Å, order 1.15"], "charges_e": ["Al +0.64"], "dipole_D": 0.42, "symmetry_number": 2}}, "reaction_enthalpy_at_298_K_kJ_mol": {"ωB97M-V": -60.6, "PW6B95-D3(BJ)": -66.6, "PBE0-D3(BJ)": -62.1, "r²SCAN-D4": -59.1, "CCSD(T)": -72.6, "range": "13.5 kJ/mol, 21% of their mean size", "signs": "agree"}, "of_which_zero_point_kJ_mol": -0.2, "reaction_entropy_at_298_K_J_mol_K": 19.5, "ωB97M-V_reaction_free_energy_at_1_bar_kJ_mol": {"100 °C": -67.9, "200 °C": -69.9, "300 °C": -71.8, "400 °C": -73.8}, "paths": [{"whole_spin": "singlet", "tries": 64, "path": "The lowest found, which DFT didn't confirm whole, so it has no rate. A lower one may exist.", "stages": [{"no_saddle_in_DFT": "The potential has one between the reactants' complex and an intermediate with both the old and the new bonds. DFT converged one from it, but its descents didn't reach those minima.", "electronic_energy_of_the_potentials_saddle_over_the_free_reactants_kJ_mol": {"ωB97M-V": -69.3, "PW6B95-D3(BJ)": -71.3, "PBE0-D3(BJ)": -67.1, "r²SCAN-D4": -82.2, "range": "15.1 kJ/mol, 21% of their mean size", "signs": "agree"}}, {"repeated": "So it was repeated in ωB97X-V, which gave any structure and vibrations here.", "no_barrier": "On the potential the free products can fall together into an intermediate with both the old and the new bonds with no barrier. ωB97X-V single points at 19 places on that approach, from +1 to -59 kJ/mol over those molecules in their lowest spins (with the zero of the first run), show none over 4 kJ/mol, though one between two of them wouldn't show, and that functional and basis tend to bind more than ωB97M-V does."}], "lowest_complexes_found": [{"what": "the products' complex", "enthalpy_over_the_free_reactants_at_298_K_kJ_mol": {"ωB97M-V": -166.4, "PW6B95-D3(BJ)": -169.6, "PBE0-D3(BJ)": -156.5, "r²SCAN-D4": -169.3, "range": "13.1 kJ/mol, 8% of their mean size", "signs": "agree"}, "entropy_at_298_K_J_mol_K": -161.8, "parting": ["Ru–F 2.17 Å, order 0.35", "Al–Cl 3.60 Å, order 0.00"], "forming": ["Ru–Cl 2.22 Å, order 1.13", "Al–F 1.76 Å, order 0.69"], "other_bonds_between_the_two": ["F–Al 1.80 Å, order 0.60"], "charge_on_the_first_reactants_atoms_e": 0.05}, {"what": "an intermediate with both the old and the new bonds", "enthalpy_over_the_free_reactants_at_298_K_kJ_mol": {"ωB97M-V": -120.5, "PW6B95-D3(BJ)": -120.4, "PBE0-D3(BJ)": -113.1, "r²SCAN-D4": -122.9, "range": "9.8 kJ/mol, 8% of their mean size", "signs": "agree"}, "entropy_at_298_K_J_mol_K": -161.4, "parting": ["Ru–F 2.23 Å, order 0.30", "Al–Cl 2.33 Å, order 0.54"], "forming": ["Ru–Cl 2.35 Å, order 0.77", "Al–F 1.72 Å, order 0.78"], "charge_on_the_first_reactants_atoms_e": 0.0}, {"what": "the reactants' complex", "enthalpy_over_the_free_reactants_at_298_K_kJ_mol": {"ωB97M-V": -71.7, "PW6B95-D3(BJ)": -74.6, "PBE0-D3(BJ)": -69.2, "r²SCAN-D4": -78.1, "range": "8.9 kJ/mol, 12% of their mean size", "signs": "agree"}, "entropy_at_298_K_J_mol_K": -149.2, "parting": ["Ru–F 1.96 Å, order 0.49", "Al–Cl 2.11 Å, order 1.12"], "forming": ["Ru–Cl 3.53 Å, order 0.07", "Al–F 1.87 Å, order 0.46"], "charge_on_the_first_reactants_atoms_e": 0.27}]}], "run_times": ["search over shapes, conformers and spins, with the learned potential OrbMol-v2, 4 runs (4 to 6 atoms): 13 to 30 s each on 4 vCPUs (AMD EPYC).", "ωB97X-D3(BJ) relaxations and vibrations, and single points in four functionals, in PySCF, 2 runs (6 atoms): 3,253 to 6,609 s each on 16 vCPUs (AMD EPYC).", "ωB97X-D3(BJ) relaxations and vibrations, and single points in four functionals, in PySCF, 2 runs (4 atoms): 68 to 91 s each on 4 vCPUs (AMD EPYC).", "search for a reaction's path, with the learned potential OrbMol-v2 (10 atoms): 227 s on 16 vCPUs (AMD EPYC).", "ωB97X-D3(BJ) saddle search and vibrations, and single points in four functionals, in PySCF (10 atoms): 6,523 s on 16 vCPUs (AMD EPYC).", "ωB97X-D3(BJ) single points along a path, and a saddle search from its top, in PySCF (10 atoms): 6,357 s on 16 vCPUs (Intel Xeon).", "ωB97X-V single points along a path, in PySCF (10 atoms): 1,215 s on 32 vCPUs (AMD EPYC).", "ωB97X-D3(BJ) relaxation of a complex, its vibrations, and single points in four functionals, in PySCF, 3 runs (10 atoms): 1,539 to 1,901 s each on 16 vCPUs (AMD EPYC, Intel Xeon).", "CCSD(T) in a triple-zeta basis, and MP2 in that and a quadruple-zeta one, in PySCF, 2 runs (6 atoms): 455 to 816 s each on 8 vCPUs (AMD EPYC, Intel Xeon).", "CCSD(T) in a triple-zeta basis, and MP2 in that and a quadruple-zeta one, in PySCF, 2 runs (4 atoms): 62 to 81 s each on 4 vCPUs (AMD EPYC)."]}